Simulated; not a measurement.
{"material": "C2/m Ni₃Sn₄(100) on Fm-3m MgS(100)", "family": "metals on semiconductors and insulators", "design": {"substrate": "MgS", "film": "Ni3Sn4", "fit": 1}, "method": "One abrupt interface between two stoichiometric slabs in vacuum, at 0 K, with the film strained to the substrate. Indices are on the axes of each space group's standard setting. Each crystal was relaxed beforehand in r²SCAN+rVV10 in VASP. The learned potential PET-MAD ranked its faces and endings, and with D3 chose the arrangement, and but for magnetic metals and some other magnets set the film's thinning and inner displacements and each slab's far face, which DFT holds as they are. r²SCAN+rVV10 in our DFT code (PAW, 480 eV, dipole correction) relaxed up to 6 Å on each side of the interface, and the same atoms of each slab alone, for up to three pairs of endings. The values are those of the pair with the highest work of separation less the cost of its two cuts, which is the potential's less what the bare slabs gain in DFT. That pair's bare film is then compared, by its shape, with a table, made once beforehand, of the substrates that this library's calculations relaxed for the same cut of its face. Here the most like of them lies clearly above the lowest in a cell that tiles this one, of those with no more paired anions. So the film is also started from that lowest slab, strained to fit, and relaxed and run in the same way as the search's. It ends 0.40 J/m² lower, so the work of separation, the film's bare levels and the dipole are that film's. Band edges are those of the unstrained bulk crystals in HSE06, plus any spin–orbit shift, lined up by the atoms' potentials in each slab's middle, and followed to the interface along any field there.", "check_against_measurements": {"summary": "The barriers were compared with published measurements on 249 pairs, whatever face was measured and with a pair's two barriers related by its measured gap, and were 0.45 eV off for electrons and 0.53 for holes (root mean square), with the largest misses on wide gaps. Their differences between two substrates under one metal beat predicting none, though for electrons only narrowly without the gaps of over 5 eV, but those between two metals on one substrate didn't: they were 0.44 eV off against 0.38, though 70% of those measured at 0.2 eV or more had the right sign. The works were compared with those of 62 pairs, mostly from liquid drops on ceramics or glass and then raised by 28% (the median by which the solid metals' calculated surface energies exceed their liquids' measured surface tensions), and were 0.76 J/m² too high on average, most of all on nitrides, SiC and diamond, and their differences were worse than predicting none (1.04 against 0.54 J/m²). The dipole is unchecked. Where two metals' barriers were calculated to differ by 0.65 eV or more, the measured difference was typically a third of that, so a ranking of metals is the calculation's, and may not hold in real contacts. The 25 electron barriers that were calculated at 0.6 eV or less, with 1.5 eV or more for holes, were 0.5 eV too low on average. About a fifth of the library was added after this comparison: most of its magnets, ordered alloys and semimetals, every crystal of over 24 atoms, and those with Pr, Nd or a noble gas. Eleven electron barriers with those metals, seven of them Cr's, were then 0.77 eV off, or 0.43 without Cr on BN, which was 2.2 eV too low. Three more were stopped unfinished.", "properties": {"electron barrier": {"bar": "missed, with an error in a change of substrate of 0.63 eV, against a bar of 0.40 and 1.31 for predicting no change", "least_change_taken_as_resolved": "0.65 eV"}, "hole barrier": {"bar": "missed, with an error in a change of substrate of 0.80 eV, against a bar of 0.40 and 1.71 for predicting no change", "least_change_taken_as_resolved": "0.8 eV"}}, "failed": {"a barrier's change between two metals on one substrate": "an error of 0.44 eV, against a bar of 0.40 and 0.38 for predicting no change", "work of separation": "an error in a change of 1.04 J/m², against a bar of 0.45 and 0.54 for predicting no change"}}, "known_limit": "Against measurements of liquid metals on crystals with a gap, this method's works of separation did worse than predicting no change. They are those of ideal, clean faces, and can be many times the measured ones, above all on diamond, SiC and nitrides. Our DFT code often warns that a k-mesh, which is shifted off Γ, lacks the crystal's symmetry. For 107 bulk crystals with that warning, the HSE06 gaps were within 0.1 eV of VASP's. Its effect on the slabs is untested.", "warnings": ["Nothing tests how far the two crystals would react in time, or whether this interface could be grown. Other faces, endings or oxygen contents can give very different values."], "caution": "Some of these results are doubtful; see the notes after them.", "substrate": {"formula": "MgS", "space_group": "Fm-3m", "lattice_lengths_A": [5.18, 5.18, 5.18], "face": "(100)", "cells_in_the_ending": 1, "outer_planes_before_relaxing": "MgS, MgS at 2.6 Å", "on_the_relaxed_bare_face": "each element's outermost atom lies at a depth of 0.0 Å for S and 0.2 Å for Mg", "hse06_gap_eV": 3.83, "r2scan_rvv10_gap_without_spin_orbit_coupling_eV": 3.46, "spin_orbit_coupling_included": false, "bare_ionisation_energy_eV": 5.99, "bare_electron_affinity_eV": 2.16}, "film": {"formula": "Ni3Sn4", "space_group": "C2/m", "lattice_lengths_A": [12.135, 4.041, 5.201], "face": "(100)", "cells_in_the_ending": 1, "outer_planes_before_relaxing": "Ni, Sn at 0.8 Å, Sn at 2.0 Å, Ni at 2.5 Å", "on_the_relaxed_bare_face": "each element's outermost atom lies at a depth of 0.0 Å for Ni and 0.4 Å for Sn", "note": "The lattice lengths are the unstrained crystal's, and the bare levels the strained film's.", "bare_work_function_eV": 4.38}, "fit": "4 cells of Ni₃Sn₄(100) on 6 of MgS(100), with [001] along [001], in 80.5 Å² and 140 atoms; the film is strained by −0.4% and −3.9% in the plane and +2.1% along its normal", "values": {"electron_barrier_eV": 1.18, "hole_barrier_eV": 2.65, "work_of_separation_J_per_m2": null, "shortest_distance_across_A": 2.22, "interface_dipole_eV": 1.03}, "standard_errors": {}, "definitions": {"electron_barrier_eV": "The substrate's conduction edge less the Fermi level.", "hole_barrier_eV": "The Fermi level less the substrate's valence edge.", "work_of_separation_J_per_m2": "The energy to part the interface into two relaxed slabs, with the film still strained.", "shortest_distance_across_A": "The shortest distance between an atom of the substrate and one of the film.", "interface_dipole_eV": "How far joining raises the film's levels against the substrate's, from where a common vacuum level puts them."}, "search": ["MgS ends, before relaxing and in one cell of its face, in MgS, MgS at 2.6 Å", "Ni₃Sn₄ ends, before relaxing and in one cell of its face, in Ni, Sn at 0.8 Å, Sn at 2.0 Å, Ni at 2.5 Å"], "other_endings": ["with Ni₃Sn₄ ending in Sn, Ni at 0.5 Å, Ni at 1.3 Å, Sn at 1.8 Å, the search's own cells rank 0.53 J/m² behind in the same DFT, and that pair was taken no further", "with Ni₃Sn₄ ending in Sn, Ni at 0.8 Å, Sn at 1.7 Å, Sn at 2.9 Å, the search's own cells rank 0.59 J/m² behind in the same DFT, and that pair was taken no further"], "bonding": "shortest distance across 2.22 Å (Ni–S, the film's atom first); contacts within 1.17 times their covalent radii and 0.7 Å of both atoms' shortest: Ni–S 7.5 per nm² at 2.22–2.43 Å, Ni–Mg 7.5 per nm² at 2.59–2.68 Å, Sn–Mg 2.5 per nm² at 3.08 Å", "structure": {"cell_A": [[3.663, 3.663, 0.0], [-10.989, 10.989, 0.0], [0.0, 0.0, 43.2]], "symbols": "Mg S Mg S Mg S Mg S Mg S Mg S Mg S Mg S Mg S Mg S Mg S Mg S Mg S Mg S Mg S Mg S Mg S Mg S Mg S Mg S Mg S Mg S Mg S Mg S Mg S Mg S Mg S Mg S Mg S Mg S Mg S Mg S Mg S Mg S Mg S Mg S Mg S Mg S Mg S Mg S Mg S Mg S Sn Sn Ni Ni Sn Sn Ni Sn Sn Ni Ni Sn Sn Ni Sn Sn Ni Ni Sn Sn Ni Sn Sn Ni Ni Sn Sn Ni Sn Sn Ni Ni Sn Sn Ni Sn Sn Ni Ni Sn Sn Ni Sn Sn Ni Ni Sn Sn Ni Sn Sn Ni Ni Sn Sn Ni", "substrate_atoms": 84, "positions_from_the_learned_potential_A": [[-3.67, 10.99, 7.5], [-5.5, 9.15, 7.32], [-5.49, 9.16, 9.93], [-7.33, 10.99, 10.01], [-7.33, 7.33, 12.57], [-5.49, 9.16, 12.57], [-5.49, 9.16, 15.16], [-3.66, 7.33, 15.16], [-7.33, 7.33, 17.75], [-5.49, 9.16, 17.75], [-5.47, 9.18, 20.36], [-7.32, 7.36, 20.33], [-7.3, 7.43, 22.82], [-5.42, 9.16, 23.06], [-7.33, 10.99, 7.5], [-5.5, 12.82, 7.32], [-5.49, 12.82, 9.93], [-7.33, 14.65, 10.01], [-7.33, 10.99, 12.57], [-9.16, 9.16, 12.57], [-5.49, 12.82, 15.16], [-7.33, 7.33, 15.16], [-7.33, 10.99, 17.75], [-5.49, 12.82, 17.75], [-5.51, 12.8, 20.28], [-7.34, 10.98, 20.4], [-7.34, 10.97, 22.96], [-9.14, 9.17, 22.91], [-0.0, 7.32, 7.5], [-1.83, 5.49, 7.32], [-1.83, 5.49, 9.93], [-3.66, 7.32, 10.01], [-3.66, 3.66, 12.57], [-1.83, 5.49, 12.57], [-1.83, 5.49, 15.16], [-0.0, 3.66, 15.16], [-3.66, 3.66, 17.75], [-1.83, 5.49, 17.75], [-1.81, 5.51, 20.32], [-3.65, 3.67, 20.41], [-3.63, 3.7, 22.94], [-1.83, 5.5, 23.07], [-3.67, 7.32, 7.5], [-1.83, 9.15, 7.32], [-1.83, 9.16, 9.93], [-3.66, 10.99, 10.01], [-3.66, 7.33, 12.57], [-1.83, 9.16, 12.57], [-5.49, 5.49, 15.16], [-0.0, 7.33, 15.16], [-3.66, 7.33, 17.75], [-1.83, 9.16, 17.75], [-1.87, 9.15, 20.31], [-3.67, 7.3, 20.36], [-3.72, 7.23, 22.86], [-1.93, 9.19, 22.93], [3.66, 3.66, 7.5], [-9.16, 12.82, 7.32], [-9.16, 12.82, 9.93], [-0.0, 3.66, 10.01], [0.0, 0.0, 12.57], [1.83, 1.83, 12.57], [1.83, 1.83, 15.16], [-7.33, 10.99, 15.16], [0.0, 0.0, 17.75], [1.83, 1.83, 17.75], [1.85, 1.86, 20.36], [-10.96, 11.0, 20.33], [-10.88, 11.01, 22.82], [1.84, 1.9, 23.07], [-0.0, 3.66, 7.5], [1.83, 5.49, 7.32], [1.83, 5.49, 9.93], [-0.0, 7.32, 10.01], [-0.0, 3.66, 12.57], [1.83, 5.49, 12.57], [-1.83, 1.83, 15.16], [3.66, 3.66, 15.16], [-0.0, 3.66, 17.75], [1.83, 5.49, 17.75], [1.83, 5.46, 20.31], [-0.03, 3.66, 20.36], [-0.09, 3.61, 22.86], [1.87, 5.39, 22.93], [0.86, 5.43, 35.88], [0.65, 2.48, 34.93], [2.54, 4.36, 34.1], [0.09, 4.66, 33.38], [-1.7, 2.87, 32.88], [1.67, 3.49, 31.71], [-0.68, 3.89, 30.81], [-3.07, 4.25, 29.97], [0.34, 4.87, 28.83], [-1.46, 3.08, 28.23], [-0.3, 7.02, 27.63], [0.69, 2.62, 26.71], [1.21, 5.86, 25.89], [1.8, 3.72, 24.67], [-1.88, 8.18, 35.88], [-2.1, 5.22, 34.93], [-0.21, 7.1, 34.1], [-2.66, 7.41, 33.38], [-4.45, 5.61, 32.88], [-1.08, 6.24, 31.71], [-3.43, 6.63, 30.81], [-5.82, 7.03, 29.95], [-2.45, 7.66, 28.83], [-4.23, 5.86, 28.23], [-2.97, 9.82, 27.58], [-2.1, 5.21, 26.93], [-1.46, 8.54, 25.89], [-1.06, 6.27, 24.99], [-4.63, 10.93, 35.88], [-4.84, 7.97, 34.93], [-2.96, 9.85, 34.1], [-5.4, 10.15, 33.38], [-7.2, 8.36, 32.88], [-3.83, 8.98, 31.71], [-6.18, 9.38, 30.81], [-8.54, 9.77, 29.88], [-5.16, 10.44, 28.75], [-6.88, 8.65, 28.13], [-5.68, 12.62, 27.47], [-4.7, 8.01, 26.7], [-7.67, 7.69, 25.87], [-3.59, 9.12, 24.66], [-7.38, 13.67, 35.88], [-7.59, 10.72, 34.93], [-5.7, 12.6, 34.1], [-8.15, 12.9, 33.38], [-9.94, 11.11, 32.88], [-6.57, 11.73, 31.71], [-8.93, 12.13, 30.81], [-0.29, 1.5, 29.95], [-7.87, 13.15, 28.75], [-9.65, 11.43, 28.14], [2.5, 4.35, 27.57], [-7.48, 10.82, 26.6], [-10.61, 10.64, 25.87], [-6.12, 12.19, 24.93]], "relaxed_positions_A": [[-3.67, 10.99, 7.5], [-5.5, 9.15, 7.32], [-5.49, 9.16, 9.93], [-7.33, 10.99, 10.01], [-7.33, 7.33, 12.57], [-5.49, 9.16, 12.57], [-5.49, 9.16, 15.16], [-3.66, 7.33, 15.16], [-7.33, 7.33, 17.75], [-5.49, 9.16, 17.75], [-5.47, 9.18, 20.4], [-7.32, 7.35, 20.31], [-7.31, 7.44, 22.82], [-5.43, 9.17, 23.04], [-7.33, 10.99, 7.5], [-5.5, 12.82, 7.32], [-5.49, 12.82, 9.93], [-7.33, 14.65, 10.01], [-7.33, 10.99, 12.57], [-9.16, 9.16, 12.57], [-5.49, 12.82, 15.16], [-7.33, 7.33, 15.16], [-7.33, 10.99, 17.75], [-5.49, 12.82, 17.75], [-5.51, 12.8, 20.3], [-7.34, 10.98, 20.4], [-7.36, 10.96, 23.05], [-9.15, 9.16, 22.89], [-0.0, 7.32, 7.5], [-1.83, 5.49, 7.32], [-1.83, 5.49, 9.93], [-3.66, 7.32, 10.01], [-3.66, 3.66, 12.57], [-1.83, 5.49, 12.57], [-1.83, 5.49, 15.16], [0.0, 3.66, 15.16], [-3.66, 3.66, 17.75], [-1.83, 5.49, 17.75], [-1.8, 5.53, 20.36], [-3.63, 3.69, 20.41], [-3.61, 3.72, 22.98], [-1.81, 5.52, 23.05], [-3.67, 7.32, 7.5], [-1.83, 9.15, 7.32], [-1.83, 9.16, 9.93], [-3.66, 10.99, 10.01], [-3.66, 7.33, 12.57], [-1.83, 9.16, 12.57], [-5.49, 5.49, 15.16], [0.0, 7.33, 15.16], [-3.66, 7.33, 17.75], [-1.83, 9.16, 17.75], [-1.86, 9.16, 20.34], [-3.66, 7.31, 20.35], [-3.7, 7.23, 22.91], [-1.94, 9.21, 22.92], [3.66, 3.66, 7.5], [-9.16, 12.82, 7.32], [-9.16, 12.82, 9.93], [-0.0, 3.66, 10.01], [0.0, 0.0, 12.57], [1.83, 1.83, 12.57], [1.83, 1.83, 15.16], [-7.33, 10.99, 15.16], [0.0, 0.0, 17.75], [1.83, 1.83, 17.75], [1.86, 1.86, 20.4], [-10.96, 11.0, 20.31], [-10.87, 11.0, 22.82], [1.84, 1.9, 23.04], [-0.0, 3.66, 7.5], [1.83, 5.49, 7.32], [1.83, 5.49, 9.93], [-0.0, 7.32, 10.01], [0.0, 3.66, 12.57], [1.83, 5.49, 12.57], [-1.83, 1.83, 15.16], [3.66, 3.66, 15.16], [0.0, 3.66, 17.75], [1.83, 5.49, 17.75], [1.83, 5.46, 20.34], [-0.02, 3.66, 20.35], [-0.1, 3.62, 22.91], [1.88, 5.39, 22.92], [0.83, 5.41, 35.91], [0.62, 2.45, 34.95], [2.5, 4.33, 34.13], [0.06, 4.63, 33.41], [-1.73, 2.84, 32.91], [1.64, 3.46, 31.74], [-0.72, 3.86, 30.84], [-3.1, 4.22, 29.99], [0.31, 4.85, 28.84], [-1.48, 3.07, 28.27], [-0.31, 7.01, 27.63], [0.67, 2.63, 26.71], [1.24, 5.89, 25.87], [1.83, 3.71, 24.66], [-1.92, 8.15, 35.91], [-2.13, 5.2, 34.95], [-0.24, 7.08, 34.13], [-2.69, 7.38, 33.41], [-4.48, 5.59, 32.91], [-1.11, 6.21, 31.74], [-3.46, 6.61, 30.84], [-5.85, 7.0, 29.98], [-2.47, 7.64, 28.84], [-4.25, 5.84, 28.26], [-2.98, 9.8, 27.58], [-2.13, 5.19, 26.93], [-1.43, 8.56, 25.87], [-1.06, 6.26, 25.03], [-4.66, 10.9, 35.91], [-4.88, 7.94, 34.95], [-2.99, 9.82, 34.13], [-5.44, 10.13, 33.41], [-7.23, 8.33, 32.91], [-3.86, 8.96, 31.74], [-6.21, 9.35, 30.84], [-8.58, 9.73, 29.92], [-5.19, 10.42, 28.76], [-6.9, 8.64, 28.16], [-5.7, 12.61, 27.48], [-4.7, 8.0, 26.71], [-7.63, 7.72, 25.87], [-3.62, 9.15, 24.66], [-7.41, 13.65, 35.91], [-7.62, 10.69, 34.95], [-5.74, 12.57, 34.13], [-8.18, 12.87, 33.41], [-9.98, 11.08, 32.91], [-6.61, 11.7, 31.74], [-8.96, 12.1, 30.84], [-0.32, 1.47, 29.98], [-7.89, 13.13, 28.76], [-9.67, 11.41, 28.16], [2.48, 4.35, 27.58], [-7.49, 10.82, 26.57], [-10.59, 10.68, 25.87], [-6.07, 12.24, 24.95]], "largest_force_eV_per_A": 0.07}, "notes_on_the_results": {"warnings": ["Alone, the slab of Ni₃Sn₄ has rearranged, moving an atom of Ni by 2.5 Å. Its bare levels are that slab's, and the work is measured against it.", "The joined cell is the search's own, and wasn't started again from the lower bare film, so it may not be the lowest. A lower one would have a higher work, and could have another line-up and dipole.", "The comparison with measurements had each search's own bare slabs and joined cell, so it doesn't test a work that is found this way."], "why_null": "Values of work_of_separation_J_per_m2 that aren't known to be sound are left out."}, "run_times": ["structure search with the learned potential PET-MAD and D3 (140 atoms): 222 s on 16 vCPUs (AMD EPYC).", "r²SCAN+rVV10 potentials and edges of a bulk crystal in our DFT code (2 atoms): 3 s on 16 vCPUs (AMD EPYC).", "HSE06 band edges of a bulk crystal in our DFT code (2 atoms): 4 s on 16 vCPUs (AMD EPYC).", "r²SCAN+rVV10 relaxation of a slab in our DFT code, 7 runs (56 to 140 atoms): 88 to 862 s each on 16 vCPUs (AMD EPYC, Intel Xeon).", "r²SCAN+rVV10 single point of a slab in our DFT code, 7 runs (56 to 140 atoms): 42 to 493 s each on 16 vCPUs (AMD EPYC, Intel Xeon).", "r²SCAN+rVV10 relaxation of the film that starts from the table's slab in our DFT code (56 atoms): 171 s on 16 vCPUs (Intel Xeon).", "r²SCAN+rVV10 single point of the film that starts from the table's slab in our DFT code (56 atoms): 63 s on 16 vCPUs (Intel Xeon).", "HSE06 band edges of MgS, at listed points and over the zone, in our DFT code (2 atoms): 9 s on 16 vCPUs (AMD EPYC)."]}